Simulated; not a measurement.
{"property": "how strain changes a point defect's energies", "host": "zinc-blende GaAs", "formula": "GaAs", "defect": "Cu on a site of Ga paired with Se on a site of As", "symbol": "Cu_Ga–Se_As", "method": "Plane-wave PAW DFT, in a supercell of 256 sites with one k-point away from Γ, Gaussian smearing of 0.01 eV and no symmetry, at 0 K and without vibrations, dispersion or spin–orbit coupling. Each charge starts from its own lowest site, structure and spin, which a search of many sites, rebonded shapes and random moves had found in r²SCAN and HSE06, without strain and with an older build. HSE06 relaxed the atoms to 0.005 eV/Å without strain, and to 0.01 at each strain of the series. DD-r²SCAN and r²SCAN each moved the atoms again, without strain. Each method has its own lattice and elastic constants, and its cutoff's middle is 390 eV in HSE06, 450 eV in DD-r²SCAN and 450 eV in r²SCAN. DD-r²SCAN is a dielectric-dependent global hybrid on r²SCAN, whose 8.6% of exact exchange is the inverse of r²SCAN's optical permittivity. G₀W₀ gives only the slope of the host's gap, on r²SCAN's orbitals and lattice and among 6×6×6 k-points, and warned that its gap or screening isn't converged. Each relaxed cell was searched for lower electronic states, with an open shell's net spin held. A strained one starts from the unstrained structure and magnetic order, so another form may come lower under strain. Dipoles come from the stress less the perfect supercell's, averaged over the defect's own symmetry. Charged formation energies have Kumagai and Oba's correction, with r²SCAN's static permittivity and its slope in the strain. Their dipoles take the band edge's own slope, in place of the program's estimated offset.", "known_error": "Against measurements, and as a share of their mean size, HSE06 missed the volumes of 12 dopants in Si, Ge, GaAs and diamond by 20% on average, the pressure shifts of 16 levels in Si, Ge, GaAs and InP by 19%, and the traceless dipoles of 6 defects in Si and diamond by 26%, with every clear sign right. Most of those levels' shifts are largely the band's own. No other host was checked, and so no oxide or nitride.", "definitions": "Strain and stress are positive in tension. The conventional cell's a lies along x and its b in the plane of x and y, and tensors are listed as xx, yy, zz, yz, xz and xy. The elastic dipole is minus the formation energy's slope in the strain, with the atoms' chemical potentials fixed. The relaxation volume is that energy's slope in the pressure, where 1 Å³ is 6.24 meV/GPa. It's the crystal's change of volume at a fixed number of sites. An atom's listed neighbours are only its nearest, and may leave out bonds that are over about a tenth longer. A charged defect's values depend on where its electrons go, and have the Fermi level tied to the valence band's top unless they name the conduction band. Where a strain splits either edge, dipoles and slopes take its mean, while the series takes the highest valence state and the lowest conduction one. Under biaxial strain the crystal is a film on the named plane with a free face, and under uniaxial stress a bar along the named direction with free sides, both by linear elasticity. Slopes are for the printed orientation under each equivalent plane or direction. The series takes at each sign the one that lowers the energy most, as if the defect could turn. Each charge is oriented and turned by itself, so the difference of two charges' printed slopes needn't be a level's.", "notes": [], "host_crystal": {"space_group": "F-43m", "a_b_c_Å": {"HSE06": [5.684, 5.684, 5.684], "DD-r²SCAN": [5.658, 5.658, 5.658], "r²SCAN": [5.668, 5.668, 5.668]}, "volume_per_atom_Å3": {"HSE06": 22.95, "DD-r²SCAN": 22.64, "r²SCAN": 22.76}, "bulk_modulus_GPa": {"HSE06": 72, "DD-r²SCAN": 75, "r²SCAN": 72}, "elastic_constants_in_HSE06_GPa": {"C11": 117, "C12": 50, "C44": 60}, "band_gap_eV": {"HSE06": 1.28, "DD-r²SCAN": 1.4, "r²SCAN": 0.96}, "gap_under_pressure_meV_per_GPa": {"HSE06": 117.0, "DD-r²SCAN": 113.9, "r²SCAN": 110.7, "G₀W₀": 123.9}, "dipole_to_add_per_unit_charge_for_the_conduction_band_in_HSE06_eV": [8.4, 8.4, 8.4, 0.0, 0.0, 0.0]}, "states": [{"charge": 0, "net_spin_μB": 1, "structure_in_HSE06": {"point_group_within_0.04_Å": "m", "in_words": "One Cu has 3 As at 2.37 to 2.41 Å and 1 Se at 2.51 Å, and lies on a site of Ga, which in the perfect crystal has 4 neighbours at a mean 2.46 Å. One Se has 1 Cu at 2.51 Å and 3 Ga at 2.51 to 2.52 Å, and lies on a site of As, which in the perfect crystal has 4 neighbours at a mean 2.46 Å. The largest moments, in μB, are 0.23 on Cu and 0.20 on As.", "nearest_atoms_Å": ["Se 0.72 0.74 -0.72", "Cu -0.72 -0.74 0.72", "As -2.15 -2.03 -0.66", "As 0.66 -2.03 2.15", "As -2.10 0.65 2.11", "Ga 2.17 2.19 0.73", "Ga 2.17 -0.70 -2.17", "Ga -0.73 2.19 -2.17"]}, "Bader_charges_and_volumes_in_HSE06": "Cu +0.29 e and 16.1 Å³; Se -0.82 e and 30.5 Å³; the perfect host's As -0.82 e and 29.4 Å³; the perfect host's Ga +0.82 e and 16.5 Å³", "elastic_dipole_eV": {"HSE06": [-0.3, -3.0, -0.3, -2.0, 1.1, 2.0], "DD-r²SCAN": [-0.5, -3.2, -0.5, -2.0, 1.1, 2.0], "r²SCAN": [-0.7, -3.2, -0.7, -1.9, 1.1, 1.9]}, "relaxation_volume_Å3": {"HSE06": -2.6, "DD-r²SCAN": -3.0, "r²SCAN": -3.4}, "slopes_of_the_formation_energy": {"meV_per_%_of_biaxial_strain": {"(0 0 1), (1 0 0)": {"HSE06": 30, "DD-r²SCAN": 33, "r²SCAN": 33}, "(0 1 0)": {"HSE06": -20, "DD-r²SCAN": -17, "r²SCAN": -14}}, "meV_per_%_of_strain_under_uniaxial_stress": {"[1 1 0], [0 1 -1]": {"HSE06": -6, "DD-r²SCAN": -4, "r²SCAN": -3}, "[1 -1 0], [0 1 1]": {"HSE06": 35, "DD-r²SCAN": 36, "r²SCAN": 36}, "[1 0 -1]": {"HSE06": 2, "DD-r²SCAN": 3, "r²SCAN": 4}, "[1 0 1]": {"HSE06": -21, "DD-r²SCAN": -20, "r²SCAN": -18}}}}, {"charge": -1, "net_spin_μB": 0, "structure_in_HSE06": {"point_group_within_0.04_Å": "3m", "in_words": "One Cu has 3 As at 2.37 Å and 1 Se at 2.48 Å, and lies on a site of Ga, which in the perfect crystal has 4 neighbours at a mean 2.46 Å. One Se has 1 Cu at 2.48 Å and 3 Ga at 2.50 Å, and lies on a site of As, which in the perfect crystal has 4 neighbours at a mean 2.46 Å.", "nearest_atoms_Å": ["Se 0.72 0.72 -0.72", "Cu -0.72 -0.72 0.72", "As -2.08 -2.08 -0.67", "As 0.67 -2.08 2.08", "As -2.08 0.67 2.08", "Ga 2.16 2.16 0.73", "Ga 2.16 -0.73 -2.16", "Ga -0.73 2.16 -2.16"]}, "Bader_charges_and_volumes_in_HSE06": "Cu +0.22 e and 16.1 Å³; Se -0.81 e and 30.0 Å³", "elastic_dipole_eV": {"HSE06": [-1.3, -1.3, -1.3, 0.2, 0.2, -0.2], "DD-r²SCAN": [-1.6, -1.6, -1.6, 0.2, 0.2, -0.2], "r²SCAN": [-1.7, -1.7, -1.7, 0.2, 0.2, -0.2]}, "relaxation_volume_Å3": {"HSE06": -3.0, "DD-r²SCAN": -3.3, "r²SCAN": -3.7}, "relaxation_volume_with_the_Fermi_level_at_the_conduction_band_Å3": {"HSE06": -21.7, "DD-r²SCAN": -21.6, "r²SCAN": -21.4}, "slopes_of_the_formation_energy": {"meV_per_%_of_biaxial_strain": {"(0 0 1), (0 1 0), (1 0 0)": {"HSE06": 15, "DD-r²SCAN": 18, "r²SCAN": 19}}, "meV_per_%_of_strain_under_uniaxial_stress": {"[1 1 0], [1 0 -1], [0 1 -1]": {"HSE06": 10, "DD-r²SCAN": 11, "r²SCAN": 12}, "[1 -1 0], [0 1 1], [1 0 1]": {"HSE06": 5, "DD-r²SCAN": 6, "r²SCAN": 7}}}}], "levels": [{"transition": "(0/-1)", "above_the_valence_band_eV": {"HSE06": 0.24, "DD-r²SCAN": 0.31, "r²SCAN": 0.18}, "growth_of_its_distance_from_the_valence_band_meV_per_GPa": {"HSE06": -2, "DD-r²SCAN": -2, "r²SCAN": -2}, "growth_of_its_distance_from_the_conduction_band_meV_per_GPa": {"HSE06": 119, "DD-r²SCAN": 116, "r²SCAN": 113}}], "agreement_of_the_methods": "Each of the defect's volumes and slopes has 3 methods. Of the 10 that aren't close to zero, they agree on every sign, and their range is a median 16% of the largest size.", "series_in_HSE06": {"hydrostatic_pressure": {"volume_change_%": [-1.5, 0.0, 1.5], "pressure_GPa": [1.12, 0.0, -1.04], "band_gap_eV": [1.413, 1.285, 1.158], "charge_0": {"change_in_formation_energy_meV": [-19, 0, 16], "mean_distance_from_Cu_to_its_3_nearest_As_Å": [2.372, 2.384, 2.397], "mean_distance_from_Se_to_its_1_nearest_Cu_Å": [2.487, 2.512, 2.533]}, "charge_-1": {"change_in_formation_energy_meV": [-21, 0, 18], "mean_distance_from_Cu_to_its_3_nearest_As_Å": [2.36, 2.371, 2.383], "mean_distance_from_Se_to_its_1_nearest_Cu_Å": [2.461, 2.484, 2.51]}, "(0/-1)_above_the_valence_band_eV": [0.242, 0.244, 0.246]}, "biaxial_strain_on_(0 0 1)_unless_another_is_named": {"strain_%": [-2.0, -1.0, 0.0, 1.0, 2.0], "stress_GPa": [-2.67, -1.29, 0.0, 1.2, 2.32], "volume_change_per_unit_strain": 1.15, "band_gap_eV": [1.392, 1.342, 1.285, 1.114, 0.947], "rise_of_the_valence_top_beyond_its_mean_slope_meV": [82, 39, 0, 72, 141], "what_spin–orbit_coupling_would_add_to_that_rise_meV": [1, 1, 0, -29, -48], "charge_0": {"plane": ["(0 0 1)", "(0 0 1)", null, "(0 1 0)", "(0 1 0)"], "change_in_formation_energy_meV": [-115, -51, 0, -24, -56], "mean_distance_from_Cu_to_its_3_nearest_As_Å": [2.365, 2.374, 2.384, 2.393, 2.402], "mean_distance_from_Se_to_its_1_nearest_Cu_Å": [2.475, 2.491, 2.512, 2.533, 2.555]}, "charge_-1": {"change_in_formation_energy_meV": [-126, -57, 0, -59, -121], "mean_distance_from_Cu_to_its_3_nearest_As_Å": [2.354, 2.362, 2.371, 2.379, 2.389], "mean_distance_from_Se_to_its_1_nearest_Cu_Å": [2.45, 2.467, 2.484, 2.508, 2.529]}, "(0/-1)_above_the_valence_band_eV": [0.234, 0.238, 0.244, 0.209, 0.179]}, "uniaxial_stress_along_[1 1 0]_unless_another_is_named": {"strain_%": [-1.0, 0.0, 1.0], "stress_GPa": [-1.25, 0.0, 1.19], "volume_change_per_unit_strain": 0.56, "band_gap_eV": [1.27, 1.285, 1.2], "rise_of_the_valence_top_beyond_its_mean_slope_meV": [59, 0, 34], "what_spin–orbit_coupling_would_add_to_that_rise_meV": [-24, 0, -7], "charge_0": {"direction": ["[1 -1 0]", null, "[1 0 1]"], "change_in_formation_energy_meV": [-58, 0, -22], "mean_distance_from_Cu_to_its_3_nearest_As_Å": [2.378, 2.384, 2.39], "mean_distance_from_Se_to_its_1_nearest_Cu_Å": [2.504, 2.512, 2.518]}, "charge_-1": {"direction": ["[1 1 0]", null, "[1 -1 0]"], "change_in_formation_energy_meV": [-70, 0, -30], "mean_distance_from_Cu_to_its_3_nearest_As_Å": [2.368, 2.371, 2.376], "mean_distance_from_Se_to_its_1_nearest_Cu_Å": [2.473, 2.484, 2.494]}, "(0/-1)_above_the_valence_band_eV": [0.232, 0.244, 0.236]}}, "run_times": ["HSE06 relaxation and search for lower states of the perfect supercell, in the DFT code (256 atoms): 90 s on one H200.", "HSE06 relaxation and search for lower states, in the DFT code, 2 runs (256 atoms): 131 to 249 s each on one H100.", "HSE06 relaxations and searches for lower states under strain of the perfect supercell, in the DFT code, 6 runs (256 atoms): 164 to 315 s each on one H200.", "HSE06 relaxations and searches for lower states under strain, in the DFT code, 2 runs (256 atoms): 866 to 1,001 s each on one H100.", "DD-r²SCAN relaxation and search for lower states of the perfect supercell, in the DFT code (256 atoms): 122 s on one H200.", "DD-r²SCAN relaxation and search for lower states, in the DFT code, 2 runs (256 atoms): 164 to 185 s each on one H100.", "r²SCAN relaxation and search for lower states of the perfect supercell, in the DFT code (256 atoms): 281 s on 32 vCPUs (AMD EPYC).", "r²SCAN relaxation and search for lower states, in the DFT code, 2 runs (256 atoms): 808 to 922 s each on 32 vCPUs (Intel Xeon 6975P-C)."]}